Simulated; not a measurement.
{"property": "nucleation of a metal on a surface: a small cluster, flat against heaped", "metal": "Mn", "atoms": 5, "substrate": "α-cristobalite SiO₂(101) with 4.9 single silanols per nm²", "series": ["Mn clusters on α-cristobalite SiO₂(101) with 4.9 single silanols per nm², by the number of atoms", "Clusters of 5 atoms on α-cristobalite SiO₂(101) with 4.9 single silanols per nm², by the metal", "Clusters of 5 Mn atoms, by the substrate"], "slab": "The slab was cut from the bulk crystal, with two sheets of tetrahedra. Its lowest layers are held at the bulk's places, and their cut bonds are capped with H. Its top was annealed with the learned potential PET-MAD-S 1.6, and r²SCAN+rVV10 then chose among several forms. Its cell has 112 atoms.", "method": "Plane-wave PAW DFT, with a dipole correction, a 2×2 k-mesh and 0.03 eV of Gaussian smearing, from which the energies are extrapolated to none. r²SCAN+rVV10 (cutoff 570 eV) chose the structures. PBEsol (510 eV) and rev-vdW-DF2 (510 eV) relaxed those again wherever they give a value, with no wider search. All are on r²SCAN+rVV10's lattice. In the DFT code each final energy had a search for lower electronic states with collinear spins, which doesn't try every magnetic order. There is no spin–orbit, zero-point or thermal term, and no vibrations were calculated. The free atom is in each method's lowest state, which needn't be the real atom's.", "search": "The learned potentials PET-MAD-S v1.6.0 and PET-OMat-S v1.0.0 (with D3) and a third one relaxed 490 random, grown and altered starts, and any that split or came within 4.3 Å of its periodic image was dropped. r²SCAN+rVV10 at 450 eV on a 1×1 k-mesh shifted off Γ began to relax 22 of their low structures, and went on with 9, of which 4 had the full settings. A potential also chose some of the relaxations' steps, but every structure here ends on DFT's own forces (at most 0.06 eV/Å, or 0.08 in the other relaxed methods).", "definitions": "A cluster is heaped if an atom sits on top of others, or stands over 1.2 Å above one and clearly further from the slab, so an upright one counts. Any other is called flat, and can be tilted, puckered or even three-dimensional. Either may be a saddle. One under which a bond of the slab has parted counts apart, as reacted. Reactions, alloying and defects weren't searched for. But for their difference, the energies are of the lower of flat and heaped, and a positive binding is a gain.", "known_errors": "This method missed our own marks against measurements. In r²SCAN+rVV10, dimers' binding on metals had a median error of 47% (0.09 eV; always guessing the measured median gives 34%), too strong in 6 of 14, with the right sign in 10 of 11 changes over 0.1 eV. Lone atoms' binding, nearly all on metals, had a median error of 26% (0.53 eV; always guessing the measured median gives 15%), too strong in 21 of 26, with the right sign in 48 of 62 changes over 0.1 eV. Whether the flat cluster of six is the lower gave the observed wetting in 50 of 59 pairs, and wrongly said 'wets' in 9 and 'does not wet' in 0, while guessing that metals alone are wetted gets 50. No nitride, silica or passivated face was among these. A search of twice the effort from another seed, on 25 random pairs of this sort, ended over 0.1 eV lower for 8 of 129 structures and as much higher for 1 (by at most 1.2 eV, or 11% of that one's binding against free atoms). It found 6 forms that the first hadn't, and missed 3. With a denser mesh (and a metal one layer thicker) or a wider sheet, the binding per atom of 12 clusters of four against free atoms moved by at most 0.09 eV (2%). Heaped less flat moved by at most 0.11 eV (10% of its mean size), but for one case whose new search missed the lowest heap, by 2.0 eV.", "doubts": ["Some of these results are doubtful; see the notes after them."], "note": "Its flat form's atoms differ in height by 0.9 Å, so that form isn't a level layer.", "energies_eV": {"heaped less flat, for the whole cluster (positive if flat is lower)": {"r²SCAN+rVV10": -1.23, "PBEsol": -1.24, "rev-vdW-DF2": -1.05}, "binding per atom, against lone adatoms": {"r²SCAN+rVV10": 1.01, "PBEsol": 1.34, "rev-vdW-DF2": 1.1}, "binding of the last atom, against a lone adatom": {"r²SCAN+rVV10": 1.6, "PBEsol": 2.22, "rev-vdW-DF2": 1.89}, "binding per atom, against free atoms": {"r²SCAN+rVV10": 1.45, "PBEsol": 1.83, "rev-vdW-DF2": 1.49}, "binding against two clusters, of 3 and 2 atoms": {"r²SCAN+rVV10": 2.82, "PBEsol": 3.75, "rev-vdW-DF2": 3.38}}, "agreement_on_the_sign": {"heaped less flat, for the whole cluster (positive if flat is lower)": "all 3 methods agree", "binding per atom, against lone adatoms": "all 3 methods agree"}, "changes_of_form": ["The methods' values for the heaped cluster are of unlike magnetic states, whose atoms' moments sum to 22.8 μB in r²SCAN+rVV10, 13.0 μB in PBEsol and 13.0 μB in rev-vdW-DF2."], "reacted_over_the_lowest_intact_in_r²SCAN+rVV10_eV": -1.83, "structures_in_r²SCAN+rVV10": {"surface_cell_ang": [[12.86, 0.0], [-2.05, 12.69]], "flat": {"shape": "planar", "raised_atoms": 0, "distances_between_neighbours_ang": [2.57, 2.57, 2.6, 2.65, 2.67, 2.69, 2.71], "each_atom's_nearest_in_the_slab_ang": ["O 3.72", "H 2.93", "O 2.24, H 2.56", "O 2.31", "O 2.18"], "heights_over_the_clean_slab's_highest_atom_but_H_ang": [2.28, 1.8, 1.56, 1.42, 1.84], "largest_move_of_a_slab_atom_but_H_ang": 0.36, "bader_charge_e": 0.34, "atoms'_Hirshfeld_moments_muB": [4.2, 4.6, 4.3, 4.4, -4.7], "moment_of_the_cell_muB": 13.0, "highest_filled_and_lowest_empty_level_on_the_mesh_from_the_vacuum_eV": [-3.52, -2.82], "binding_within_the_cluster_lifted_off_and_frozen_eV": 4.76, "binding_of_that_frozen_cluster_to_the_slab_eV": 1.27, "distance_to_its_periodic_image_ang": 8.2, "atoms_from_its_middle_ang": ["Mn 0.43 -0.68 0.50", "Mn -1.88 0.60 0.02", "Mn 0.50 1.78 -0.22", "Mn 2.75 0.27 -0.36", "Mn -1.79 -1.97 0.06"], "nearest_slab_atoms_ang": ["O -1.48 -3.08 -1.79", "O 0.75 3.05 -2.05", "O 4.29 -0.25 -2.00", "H 1.69 3.29 -1.91", "H -1.37 -4.04 -1.81", "H 5.20 -0.20 -1.68", "H 3.84 2.80 -1.28", "H -4.52 0.04 -1.11", "H -4.44 -2.85 -1.63", "Si -1.24 -2.28 -3.23"]}, "heaped": {"shape": "three-dimensional", "raised_atoms": 3, "distances_between_neighbours_ang": [2.61, 2.61, 2.63, 2.63, 2.65, 2.7, 2.73, 2.74, 2.81], "each_atom's_nearest_in_the_slab_ang": ["O 3.99", "O 2.22, O 2.27, H 2.54", "H 2.82", "H 4.49", "H 2.62"], "heights_over_the_clean_slab's_highest_atom_but_H_ang": [3.47, 0.86, 2.02, 4.58, 2.79], "largest_move_of_a_slab_atom_but_H_ang": 0.29, "bader_charge_e": 0.25, "atoms'_Hirshfeld_moments_muB": [4.7, 4.3, 4.6, 4.8, 4.5], "moment_of_the_cell_muB": 23.0, "highest_filled_and_lowest_empty_level_on_the_mesh_from_the_vacuum_eV": [-3.65, -2.95], "binding_within_the_cluster_lifted_off_and_frozen_eV": 5.8, "binding_of_that_frozen_cluster_to_the_slab_eV": 1.45, "distance_to_its_periodic_image_ang": 10.5, "atoms_from_its_middle_ang": ["Mn 1.26 -0.68 0.72", "Mn 1.13 0.17 -1.88", "Mn -1.14 -0.81 -0.73", "Mn -1.14 -0.13 1.84", "Mn -0.11 1.45 0.05"], "nearest_slab_atoms_ang": ["O 2.36 -1.24 -3.07", "O 2.08 2.04 -2.73", "H 2.01 2.55 -1.91", "H -1.18 1.50 -2.34", "H 3.28 -1.24 -2.75", "O -0.78 -0.13 -4.59"]}, "reacted": {"shape": "three-dimensional", "distances_between_neighbours_ang": [2.54, 2.59, 2.59, 2.61, 2.63, 2.63, 2.76, 2.95, 3.09], "each_atom's_nearest_in_the_slab_ang": ["O 2.24", "H 3.82", "H 1.86, O 2.10, O 2.13", "H 1.92", "O 2.09"], "heights_over_the_clean_slab's_highest_atom_but_H_ang": [1.13, 3.36, 1.03, 3.11, 1.46], "slab_bonds_parted": {"H–O": 1}, "largest_move_of_a_slab_atom_but_H_ang": 0.34, "bader_charge_e": 1.49, "atoms'_Hirshfeld_moments_muB": [4.6, 4.7, 4.3, -4.5, -4.3], "moment_of_the_cell_muB": 5.0, "highest_filled_and_lowest_empty_level_on_the_mesh_from_the_vacuum_eV": [-3.68, -2.8], "distance_to_its_periodic_image_ang": 9.4, "atoms_from_its_middle_ang": ["Mn 0.96 -1.83 -0.89", "Mn 0.53 -0.57 1.34", "Mn 0.59 1.24 -0.99", "Mn -0.80 1.66 1.09", "Mn -1.28 -0.49 -0.56"], "nearest_slab_atoms_ang": ["H -0.21 2.78 -0.34", "O -0.99 0.69 -2.26", "O 2.49 1.40 -1.95", "O 2.67 -2.44 -2.21", "H 3.20 0.99 -1.44", "H 3.56 -2.36 -1.84", "H -0.90 3.84 -1.42", "Si -1.13 0.19 -3.76", "O 1.39 2.78 -3.77", "Si 2.76 2.01 -3.46"]}}, "lone_adatom": {"binding_against_the_free_atom_eV": {"r²SCAN+rVV10": 0.44, "PBEsol": 0.48, "rev-vdW-DF2": 0.38}, "in_r²SCAN+rVV10": {"each_atom's_nearest_in_the_slab_ang": ["O 2.22"], "heights_over_the_clean_slab's_highest_atom_but_H_ang": [1.22], "largest_move_of_a_slab_atom_but_H_ang": 0.44, "bader_charge_e": 0.21, "atoms'_Hirshfeld_moments_muB": [5.0], "moment_of_the_cell_muB": 5.0, "highest_filled_and_lowest_empty_level_on_the_mesh_from_the_vacuum_eV": [-4.33, -2.53]}}, "free_atom's_unpaired_electrons": {"r²SCAN+rVV10": 5.0, "PBEsol": 5.0, "rev-vdW-DF2": 5.0, "HSE06+D3(BJ)": 5.0}, "clean_slab_in_r²SCAN+rVV10": {"band_edges_from_the_vacuum_on_a_2x2_mesh_through_Gamma_eV": [-8.31, -1.59]}, "other_runs": "Those of the lone adatom, the clean slab and the other references are in this pair's record of two atoms, and each smaller cluster's in its own.", "notes_on_the_results": {"doubts": ["With 3, 4 and 5 Mn a reacted structure lies lower in r²SCAN+rVV10, so the intact ones that the energies use are only metastable.", "The program questioned the state or energy of the lone adatom in HSE06+D3(BJ) (dispersion_reference_change), the flat cluster of 4 in PBEsol (unconfirmed_state), the flat cluster of 4 in HSE06+D3(BJ) (lost_charge_order) and the flat cluster in r²SCAN+rVV10 (unconfirmed_state)."]}, "run_times": ["relaxations with a learned potential, and not DFT, 5 runs (117 atoms): 1 to 32 s each on one shared H100.", "search for a cluster's structures on the learned potential PET-MAD-S v1.6.0 (117 atoms): 1,380 s on 8 vCPUs (AMD EPYC).", "search for a cluster's structures on the learned potential PET-OMat-S v1.0.0 (117 atoms): 1,313 s on 8 vCPUs (AMD EPYC).", "r²SCAN+rVV10 points of a first look at a cluster, in the DFT code, 6 runs (117 atoms): 189 to 796 s each on 8 vCPUs (AMD EPYC, AMD EPYC 9755, Intel Xeon).", "r²SCAN+rVV10 points of a first look at a cluster (first steps chosen on PET-MAD-S v1.6.0, corrected to them), in the DFT code, 5 runs (117 atoms): 241 to 1,213 s each on 8 vCPUs (AMD EPYC, AMD EPYC 9755, Intel Xeon).", "r²SCAN+rVV10 points of a first look at a cluster (first steps chosen on PET-OMat-S v1.0.0, corrected to them), in the DFT code, 11 runs (117 atoms): 304 to 1,145 s each on 8 vCPUs (AMD EPYC, Intel Xeon).", "r²SCAN+rVV10 points that relax a cluster, in the DFT code, 4 runs (117 atoms): 387 to 654 s each on 8 vCPUs (AMD EPYC 9755, Intel Xeon).", "r²SCAN+rVV10 points that relax a cluster (first steps chosen on PET-OMat-S v1.0.0, corrected to them), in the DFT code, 4 runs (117 atoms): 1,256 to 4,544 s each on 8 vCPUs (Intel Xeon).", "r²SCAN+rVV10 points that relax a cluster (first steps chosen on PET-MAD-S v1.6.0, corrected to them), in the DFT code (117 atoms): 1,227 s on 8 vCPUs (Intel Xeon).", "r²SCAN+rVV10 points that relax a cluster, with the search for lower states, in the DFT code, 3 runs (117 atoms): 1,035 to 2,873 s each on 16 vCPUs (AMD EPYC, AMD EPYC 9755, Intel Xeon).", "r²SCAN+rVV10 points that relax a cluster, with the search for lower states (first steps chosen on PET-OMat-S v1.0.0, corrected to them), in the DFT code (117 atoms): 1,784 s on 16 vCPUs (Intel Xeon).", "r²SCAN+rVV10 points that relax a cluster, with the search for lower states (first steps chosen on PET-MAD-S v1.6.0, corrected to them), in the DFT code (117 atoms): 6,134 s on 16 vCPUs (Intel Xeon).", "PBEsol points that relax a cluster, with the search for lower states, in the DFT code, 2 runs (117 atoms): 543 to 829 s each on 16 vCPUs (AMD EPYC, Intel Xeon).", "rev-vdW-DF2 points that relax a cluster, with the search for lower states, in the DFT code, 2 runs (117 atoms): 771 to 780 s each on 16 vCPUs (Intel Xeon).", "r²SCAN+rVV10 single points of a cluster lifted off its slab, with the search for lower states, in the DFT code, 2 runs (5 atoms): 584 to 1,449 s each on 8 vCPUs (AMD EPYC 9755, Intel Xeon)."]}